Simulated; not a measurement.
{"formula": "Bi2Mo3O12", "space_group": "C2/c", "property": "Bader charges", "method": {"name": "r²SCAN, with Bader's analysis of the density", "program": "our DFT code", "known_error": "In our tests on over 100 crystals, our DFT code's and VASP's mean charges of an element differed by 0.01 e in the median, and by about 0.3 e at most, in perchlorates, where our DFT code's match a calculation with all the electrons."}, "notes": ["Sites are numbered by element in the order of the structure's list, and are given only where an element's atoms differ by 0.05 e or more.", "A Bader charge is not an oxidation state: in a salt it's usually smaller, and in an alloy it also counts how the atoms share the space.", "Our own script averages the atoms' charges, and gives any maximum of the density on a bond between two like atoms of a non-metal or metalloid to those atoms.", "The values leave out spin–orbit coupling.", "The remaining notes are on the crystal's structure and ground state.", "With spin–orbit coupling a gap in r²SCAN is usually too narrow, so it needn't be nearer the real one than the gap without."], "caution": "The crystal's structure or ground state is in some doubt; see the notes after the results.", "values": {"mean_charges_e": {"Bi": 2.15, "Mo": 2.76, "O": -1.05}, "charges_of_unlike_sites_e": {"O1": -1.13, "O2": -0.92, "O3": -1.07, "O4": -1.16, "O5": -1.03, "O6": -0.99}, "mean_basin_volumes_Å3": {"Bi": 16.9, "Mo": 9.9, "O": 14.9}}, "structure": {"cell": {"a": 7.685, "b": 11.733, "c": 11.493, "beta": 108.81}, "sites": [["Bi", "8f", 0.1665, 0.1153, 0.093], ["Mo", "4e", 0, 0.8757, 0.25], ["Mo", "8f", 0.1449, 0.393, 0.5524], ["O", "8f", 0.0579, 0.4614, 0.9211], ["O", "8f", 0.0573, 0.2902, 0.4428], ["O", "8f", 0.1166, 0.2038, 0.8848], ["O", "8f", 0.1375, 0.0455, 0.4619], ["O", "8f", 0.1709, 0.0386, 0.7218], ["O", "8f", 0.2305, 0.3208, 0.6929]], "relaxed_in": "r²SCAN", "starting_structure": "a guess, made by putting other elements into another crystal's structure, and relaxing or resizing it with learned potentials"}, "ground_state": {"method": "r²SCAN", "program": "our DFT code", "energy_above_hull_meV_per_atom": 0, "magnetic_order": "none"}, "notes_on_the_results": {"notes": ["The remaining notes are on the crystal's structure and ground state.", "The ground state's band edges weren't searched for again with spin–orbit coupling, so its gap with that may be too wide.", "Without spin–orbit coupling, a wide gap in r²SCAN of an oxide of Bi is typically within about 10% of the measured edge of absorption."]}, "run_times": {"this_property": ["Our DFT code, r²SCAN single point with Bader charges (34 atoms, 96 k-points): 29 s on 16 vCPUs (AMD EPYC)."]}}